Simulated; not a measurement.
{"material": "Fm-3m MnS(100) on F-43m AlP(110)", "family": "junctions of semiconductors and insulators", "design": {"substrate": "AlP", "film": "MnS", "fit": 1}, "method": "One abrupt interface between two stoichiometric slabs in vacuum, at 0 K, with the film strained to the substrate. Indices are on the axes of each space group's standard setting. Each crystal was relaxed beforehand in r²SCAN+rVV10 in VASP. The learned potential PET-MAD ranked its faces and endings, and with D3 chose the arrangement, and but for magnetic metals and some other magnets set the film's thinning and inner displacements and each slab's far face, which DFT holds as they are. r²SCAN+rVV10 in our DFT code (PAW, 480 eV, dipole correction) relaxed up to 6 Å on each side of the interface, and the same atoms of each slab alone, for up to three pairs of endings. The values are those of the pair with the highest work of separation less the cost of its two cuts, which is the potential's less what the bare slabs gain in DFT. Band edges are those of the unstrained bulk crystals in HSE06, plus any spin–orbit shift from r²SCAN in VASP, lined up by the atoms' potentials in each slab's middle, and followed to the interface along any field there.", "check_against_measurements": {"summary": "The valence offsets were compared with published measurements on 103 pairs, whatever face was measured, and the conduction offsets on 40, many of them derived from measured gaps. They were 0.91 and 0.93 eV off (root mean square). Half of the valence offsets were within 0.38 eV, but 19 missed by over 1 eV, and the worst by 3.9 eV. Sorted afterwards, those with a face that is said to be made neutral by a partly filled plane, or with a warning of a field, did no better than predicting no change, and those with a gap of over 6 eV were about 1.2 eV off. The work and the dipole are unchecked. About a fifth of the library was added after this comparison: most of its magnets, ordered alloys and semimetals, every crystal of over 24 atoms, and those with Pr, Nd or a noble gas.", "properties": {"valence offset": {"bar": "missed, with a mean error in a change of 0.92 eV, against a bar of 0.35 and 1.76 for predicting no change", "least_change_taken_as_resolved": "0.95 eV"}, "conduction offset": {"bar": "missed, with a mean error in a change of 0.70 eV, against a bar of 0.35 and 1.42 for predicting no change", "least_change_taken_as_resolved": "0.95 eV"}}}, "known_limit": "Our DFT code often warns that a k-mesh, which is shifted off Γ, lacks the crystal's symmetry. For 107 bulk crystals with that warning, the HSE06 gaps were within 0.1 eV of VASP's. Its effect on the slabs is untested.", "warnings": ["HSE06 can miss a magnet's gap by over 1 eV. It makes those of iron(III)'s and chromium(III)'s oxides too wide, and those of manganese(II)'s compounds too narrow.", "Nothing tests how far the two crystals would react in time, or whether this interface could be grown. Other faces, endings or oxygen contents can give very different values."], "caution": "Some of these results are doubtful; see the notes after them.", "substrate": {"formula": "AlP", "space_group": "F-43m", "lattice_lengths_A": [5.464, 5.464, 5.464], "face": "(110)", "cells_in_the_ending": 1, "outer_planes_before_relaxing": "AlP, AlP at 1.9 Å", "on_the_relaxed_bare_face": "each element's outermost atom lies at a depth of 0.0 Å for P and 0.6 Å for Al", "hse06_gap_eV": 2.27, "r2scan_rvv10_gap_without_spin_orbit_coupling_eV": 1.86, "spin_orbit_coupling_included": false, "bare_ionisation_energy_eV": 6.28, "bare_electron_affinity_eV": 4.02}, "film": {"formula": "MnS", "space_group": "Fm-3m", "lattice_lengths_A": [5.145, 5.145, 5.145], "face": "(100)", "cells_in_the_ending": 1, "outer_planes_before_relaxing": "Mn₂S₂, Mn₂S₂ at 2.6 Å", "on_the_relaxed_bare_face": "each element's outermost atom lies at a depth of 0.0 Å for S and 0.2 Å for Mn", "space_group_note": "The group is that without the spins. The cell was relaxed in a magnetic order of lower symmetry.", "note": "The lattice lengths are the unstrained crystal's, and the bare levels the strained film's.", "hse06_gap_eV": 2.82, "r2scan_rvv10_gap_without_spin_orbit_coupling_eV": 1.64, "spin_orbit_coupling_included": false, "bare_ionisation_energy_eV": 5.38, "bare_electron_affinity_eV": 2.56}, "fit": "5 cells of MnS(100) on 6 of AlP(110), with [01-3] along [1-10], in 126.6 Å² and 260 atoms; the film is strained by +0.6% and −4.9% in the plane and +1.5% along its normal", "values": {"valence_offset_eV": -0.07, "conduction_offset_eV": 0.49, "work_of_separation_J_per_m2": 0.54, "shortest_distance_across_A": 2.34, "interface_dipole_eV": -0.97, "alignment": "between types I and II, as the two valence edges are nearly level"}, "standard_errors": {}, "definitions": {"valence_offset_eV": "The film's valence edge less the substrate's.", "conduction_offset_eV": "The film's conduction edge less the substrate's.", "work_of_separation_J_per_m2": "The energy to part the interface into two relaxed slabs, with the film still strained.", "shortest_distance_across_A": "The shortest distance between an atom of the substrate and one of the film.", "interface_dipole_eV": "How far joining raises the film's levels against the substrate's, from where a common vacuum level puts them."}, "search": ["the learned potential PET-MAD, with D3's dispersion, relaxed 32 placings, and has a work of separation of 0.36 J/m² for this one", "AlP ends, before relaxing and in one cell of its face, in AlP, AlP at 1.9 Å", "MnS ends, before relaxing and in one cell of its face, in Mn₂S₂, Mn₂S₂ at 2.6 Å", "the potential has no spin, and was given Mg in place of Mn"], "other_endings": [], "bonding": "shortest distance across 2.34 Å (S–Al, the film's atom first); contacts within 1.17 times their covalent radii and 0.7 Å of both atoms' shortest: S–Al 3.2 per nm² at 2.34–2.43 Å, Mn–P 3.2 per nm² at 2.48–2.57 Å", "magnetism": ["bulk MnS is antiferromagnetic, with 4.3 µB on Mn, which came lowest from 3 collinear starts in VASP's r²SCAN before it was relaxed, by 76 meV for each magnetic atom; longer and non-collinear orders weren't tried, and the real crystal's may differ", "in our DFT code's spheres, which differ from VASP's, its magnetic atoms nearest the interface have 4.2 to 4.3 µB on Mn, against 4.2 µB on Mn at the bare face; inside the slab they have 4.2 µB on Mn", "MnS's cells are counted as magnetic ones, and its slab's moments needn't cancel", "with spins started as in the bulk, the joined cell has 0.0 µB, and its parts 0.0"], "moments_of_the_structures_atoms_bohr_magnetons": [0.0, -0.0, -0.0, 0.0, 0.0, -0.0, -0.0, 0.0, 0.0, -0.0, 0.0, 0.0, 0.0, -0.0, 0.0, 0.0, 0.01, 0.0, 0.0, 0.02, -0.0, -0.0, -0.0, -0.0, -0.0, 0.0, -0.0, -0.0, -0.0, 0.0, -0.0, -0.0, -0.0, 0.0, 0.0, -0.0, -0.0, 0.0, -0.0, -0.01, -0.0, -0.0, -0.0, -0.0, -0.0, -0.0, -0.0, -0.0, -0.0, -0.0, -0.0, -0.0, -0.0, -0.0, -0.0, -0.0, -0.0, -0.0, -0.0, 0.01, -0.0, -0.0, -0.0, -0.0, -0.0, -0.0, -0.0, -0.0, -0.0, -0.0, -0.0, -0.0, -0.0, -0.0, -0.0, -0.0, -0.0, 0.0, 0.0, 0.0, 0.0, -0.0, -0.0, 0.0, 0.0, -0.0, -0.0, 0.0, 0.0, -0.0, -0.0, 0.0, 0.0, -0.0, -0.0, 0.0, 0.01, 0.0, -0.0, 0.01, 0.0, -0.0, -0.0, 0.0, 0.0, -0.0, -0.0, 0.0, 0.0, -0.0, -0.0, 0.0, 0.0, 0.0, 0.0, 0.0, 0.0, -0.0, -0.01, 0.0, 4.23, 0.03, -4.22, -0.03, 4.21, -0.01, -4.21, 0.01, 4.19, 0.0, -4.19, -0.0, 4.19, -0.0, -4.2, -0.0, 4.18, -0.0, -4.19, -0.01, 4.19, 0.01, -4.15, 0.02, 4.28, -0.0, -4.22, 0.03, 4.22, 0.03, -4.22, -0.03, 4.21, -0.01, -4.21, 0.01, 4.19, 0.0, -4.19, 0.0, 4.19, -0.0, -4.19, -0.0, 4.19, -0.01, -4.2, 0.0, 4.18, -0.0, -4.17, -0.0, 4.31, -0.04, -4.25, 0.02, 4.22, 0.03, -4.22, -0.03, 4.21, -0.01, -4.21, 0.01, 4.19, 0.0, -4.19, -0.0, 4.19, -0.0, -4.2, 0.0, 4.2, -0.01, -4.19, -0.01, 4.23, -0.03, -4.11, -0.01, 4.2, -0.01, -4.22, 0.03, 4.22, 0.03, -4.22, -0.03, 4.21, -0.01, -4.21, 0.01, 4.2, 0.0, -4.19, -0.0, 4.19, -0.0, -4.19, -0.0, 4.19, -0.01, -4.2, -0.01, 4.22, 0.0, -4.15, 0.01, 4.2, 0.0, -4.28, 0.01, 4.23, 0.03, -4.22, -0.03, 4.21, -0.01, -4.21, 0.01, 4.19, 0.0, -4.19, -0.0, 4.19, 0.0, -4.19, -0.0, 4.21, 0.01, -4.21, 0.01, 4.18, -0.02, -4.15, -0.0, 4.09, 0.01, -4.17, -0.01], "structure": {"cell_A": [[7.727, 0.0, 0.0], [0.0, 16.391, 0.0], [0.0, 0.0, 50.4]], "symbols": "Al P Al P Al P Al P Al P Al P Al P Al P Al P Al P Al P Al P Al P Al P Al P Al P Al P Al P Al P Al P Al P Al P Al P Al P Al P Al P Al P Al P Al P Al P Al P Al P Al P Al P Al P Al P Al P Al P Al P Al P Al P Al P Al P Al P Al P Al P Al P Al P Al P Al P Al P Al P Al P Al P Al P Al P Al P Al P Al P Al P Mn S Mn S Mn S Mn S Mn S Mn S Mn S Mn S Mn S Mn S Mn S Mn S Mn S Mn S Mn S Mn S Mn S Mn S Mn S Mn S Mn S Mn S Mn S Mn S Mn S Mn S Mn S Mn S Mn S Mn S Mn S Mn S Mn S Mn S Mn S Mn S Mn S Mn S Mn S Mn S Mn S Mn S Mn S Mn S Mn S Mn S Mn S Mn S Mn S Mn S Mn S Mn S Mn S Mn S Mn S Mn S Mn S Mn S Mn S Mn S Mn S Mn S Mn S Mn S Mn S Mn S Mn S Mn S Mn S Mn S", "substrate_atoms": 120, "positions_from_the_learned_potential_A": [[1.93, 2.33, 7.49], [7.72, 1.22, 6.88], [7.73, 0.0, 8.9], [1.93, 4.1, 9.0], [1.93, 2.72, 10.94], [0.0, 1.34, 10.9], [0.0, 0.0, 12.84], [1.93, 4.1, 12.84], [1.93, 2.73, 14.78], [0.0, 1.37, 14.78], [0.0, 0.0, 16.71], [1.93, 4.1, 16.71], [1.93, 2.73, 18.64], [0.0, 1.37, 18.64], [0.01, 16.37, 20.51], [1.94, 4.1, 20.56], [2.02, 2.69, 22.47], [0.05, 1.37, 22.41], [7.73, 15.99, 23.89], [2.06, 3.96, 24.38], [1.93, 7.79, 7.49], [7.72, 6.69, 6.88], [7.73, 5.47, 8.9], [1.93, 9.56, 9.0], [1.93, 8.18, 10.94], [0.0, 6.81, 10.9], [0.0, 5.46, 12.84], [1.93, 9.56, 12.84], [1.93, 8.2, 14.78], [0.0, 6.83, 14.78], [0.0, 5.46, 16.71], [1.93, 9.56, 16.71], [1.93, 8.2, 18.64], [0.0, 6.83, 18.64], [7.72, 5.46, 20.58], [1.93, 9.54, 20.58], [1.9, 8.14, 22.53], [7.68, 6.81, 22.52], [0.2, 5.33, 24.35], [1.78, 9.56, 24.37], [1.93, 13.25, 7.49], [7.72, 12.15, 6.88], [7.73, 10.93, 8.9], [1.93, 15.03, 9.0], [1.93, 13.64, 10.94], [0.0, 12.27, 10.9], [0.0, 10.93, 12.84], [1.93, 15.02, 12.84], [1.93, 13.66, 14.78], [0.0, 12.29, 14.78], [0.0, 10.93, 16.71], [1.93, 15.02, 16.71], [1.93, 13.66, 18.64], [0.0, 12.29, 18.64], [7.71, 10.92, 20.58], [1.94, 15.03, 20.53], [1.88, 13.7, 22.48], [7.66, 12.37, 22.47], [7.61, 10.95, 24.34], [1.87, 14.85, 24.5], [5.79, 2.33, 7.49], [3.86, 1.22, 6.88], [3.86, 0.0, 8.9], [5.79, 4.1, 9.0], [5.8, 2.72, 10.94], [3.86, 1.34, 10.9], [3.86, 0.0, 12.84], [5.8, 4.1, 12.84], [5.8, 2.73, 14.78], [3.86, 1.37, 14.78], [3.86, 0.0, 16.71], [5.8, 4.1, 16.71], [5.8, 2.73, 18.64], [3.86, 1.37, 18.64], [3.87, 16.38, 20.56], [5.79, 4.09, 20.56], [5.84, 2.7, 22.49], [3.92, 1.32, 22.5], [3.67, 16.36, 24.44], [5.99, 3.89, 24.48], [5.79, 7.79, 7.49], [3.86, 6.69, 6.88], [3.86, 5.47, 8.9], [5.79, 9.56, 9.0], [5.8, 8.18, 10.94], [3.86, 6.81, 10.9], [3.86, 5.46, 12.84], [5.8, 9.56, 12.84], [5.8, 8.2, 14.78], [3.86, 6.83, 14.78], [3.86, 5.46, 16.71], [5.8, 9.56, 16.71], [5.8, 8.2, 18.64], [3.86, 6.83, 18.64], [3.87, 5.49, 20.62], [5.79, 9.54, 20.59], [5.78, 8.23, 22.59], [3.88, 6.81, 22.63], [4.04, 5.19, 24.44], [5.73, 9.54, 24.54], [5.79, 13.25, 7.49], [3.86, 12.15, 6.88], [3.86, 10.93, 8.9], [5.79, 15.03, 9.0], [5.8, 13.64, 10.94], [3.86, 12.27, 10.9], [3.86, 10.93, 12.84], [5.8, 15.02, 12.84], [5.8, 13.66, 14.78], [3.86, 12.29, 14.78], [3.86, 10.93, 16.71], [5.8, 15.02, 16.71], [5.8, 13.66, 18.64], [3.86, 12.29, 18.64], [3.86, 10.91, 20.54], [5.79, 15.02, 20.56], [5.72, 13.72, 22.55], [3.81, 12.34, 22.44], [3.79, 10.6, 23.97], [5.73, 15.03, 24.52], [0.72, 9.14, 43.31], [3.04, 9.95, 43.52], [3.81, 7.5, 43.32], [7.67, 11.59, 43.52], [3.04, 9.95, 40.87], [3.81, 7.49, 40.77], [7.67, 11.59, 40.87], [0.72, 9.13, 40.77], [3.81, 7.49, 38.17], [7.67, 11.59, 38.17], [0.72, 9.13, 38.17], [3.04, 9.95, 38.17], [7.69, 11.59, 35.56], [0.73, 9.13, 35.56], [3.05, 9.95, 35.56], [3.82, 7.49, 35.56], [0.74, 9.12, 32.95], [3.06, 9.94, 32.95], [3.84, 7.48, 32.95], [7.7, 11.58, 32.95], [3.04, 9.94, 30.25], [3.83, 7.41, 30.19], [7.68, 11.59, 30.51], [0.77, 9.11, 30.4], [5.42, 10.75, 27.57], [7.71, 11.72, 26.56], [0.79, 9.02, 26.7], [2.94, 9.92, 27.67], [2.26, 12.41, 43.31], [4.58, 13.23, 43.52], [5.35, 10.77, 43.32], [1.49, 14.87, 43.52], [4.58, 13.23, 40.87], [5.36, 10.77, 40.77], [1.49, 14.87, 40.87], [2.26, 12.41, 40.77], [5.35, 10.77, 38.17], [1.49, 14.87, 38.17], [2.26, 12.41, 38.17], [4.58, 13.23, 38.17], [1.5, 14.86, 35.56], [2.28, 12.4, 35.56], [4.59, 13.22, 35.56], [5.37, 10.77, 35.56], [2.29, 12.4, 32.95], [4.61, 13.22, 32.95], [5.38, 10.76, 32.95], [1.52, 14.86, 32.95], [4.62, 13.22, 30.2], [5.4, 10.78, 30.23], [1.47, 14.83, 30.28], [2.25, 12.37, 30.24], [6.85, 14.17, 26.8], [1.44, 14.81, 27.78], [2.22, 12.45, 27.66], [4.61, 13.13, 27.57], [3.81, 15.69, 43.31], [6.13, 0.12, 43.52], [6.9, 14.05, 43.32], [3.03, 1.76, 43.52], [6.13, 0.12, 40.87], [6.9, 14.05, 40.77], [3.04, 1.76, 40.87], [3.81, 15.69, 40.77], [6.9, 14.05, 38.17], [3.04, 1.76, 38.17], [3.81, 15.69, 38.17], [6.13, 0.12, 38.17], [3.05, 1.75, 35.56], [3.82, 15.68, 35.56], [6.14, 0.11, 35.56], [6.91, 14.04, 35.56], [3.84, 15.68, 32.95], [6.15, 0.1, 32.95], [6.93, 14.04, 32.95], [3.06, 1.74, 32.95], [6.18, 0.1, 30.2], [6.9, 14.01, 30.37], [3.1, 1.8, 30.49], [3.82, 15.72, 30.25], [0.84, 0.85, 27.74], [3.25, 1.24, 26.43], [3.86, 15.53, 27.71], [6.23, 0.11, 27.6], [5.35, 2.58, 43.31], [7.67, 3.39, 43.52], [0.72, 0.94, 43.32], [4.58, 5.03, 43.52], [7.67, 3.4, 40.87], [0.72, 0.94, 40.77], [4.58, 5.04, 40.87], [5.36, 2.58, 40.77], [0.72, 0.94, 38.17], [4.58, 5.04, 38.17], [5.35, 2.58, 38.17], [7.67, 3.4, 38.17], [4.59, 5.03, 35.56], [5.37, 2.57, 35.56], [7.69, 3.39, 35.56], [0.73, 0.93, 35.56], [5.38, 2.56, 32.95], [7.7, 3.38, 32.95], [0.74, 0.92, 32.95], [4.61, 5.02, 32.95], [7.69, 3.36, 30.19], [0.82, 0.96, 30.27], [4.59, 4.96, 30.45], [5.35, 2.58, 30.28], [2.01, 4.31, 26.89], [4.25, 5.53, 26.85], [5.6, 2.32, 26.59], [7.68, 3.27, 27.66], [6.9, 5.86, 43.31], [1.49, 6.67, 43.52], [2.26, 4.22, 43.32], [6.12, 8.31, 43.52], [1.49, 6.67, 40.87], [2.26, 4.21, 40.77], [6.13, 8.31, 40.87], [6.9, 5.85, 40.77], [2.26, 4.22, 38.17], [6.13, 8.31, 38.17], [6.9, 5.86, 38.17], [1.49, 6.67, 38.17], [6.14, 8.31, 35.56], [6.91, 5.85, 35.56], [1.5, 6.67, 35.56], [2.28, 4.21, 35.56], [6.93, 5.84, 32.95], [1.52, 6.66, 32.95], [2.29, 4.2, 32.95], [6.15, 8.3, 32.95], [1.49, 6.68, 30.48], [2.3, 4.25, 30.11], [6.19, 8.35, 30.29], [6.9, 5.82, 30.15], [4.03, 7.79, 27.7], [6.34, 8.44, 27.8], [6.67, 5.8, 27.63], [0.83, 6.47, 26.3]], "relaxed_positions_A": [[1.93, 2.33, 7.49], [7.72, 1.22, 6.88], [7.73, 0.0, 8.9], [1.93, 4.1, 9.0], [1.93, 2.72, 10.94], [0.0, 1.34, 10.9], [0.0, 0.0, 12.84], [1.93, 4.1, 12.84], [1.93, 2.73, 14.78], [0.0, 1.37, 14.78], [0.0, 0.0, 16.71], [1.93, 4.1, 16.71], [1.93, 2.73, 18.64], [0.0, 1.37, 18.64], [0.0, 16.37, 20.53], [1.94, 4.1, 20.58], [2.02, 2.69, 22.49], [0.05, 1.37, 22.44], [7.74, 16.02, 23.95], [2.05, 3.94, 24.44], [1.93, 7.79, 7.49], [7.72, 6.69, 6.88], [7.73, 5.47, 8.9], [1.93, 9.56, 9.0], [1.93, 8.18, 10.94], [0.0, 6.81, 10.9], [0.0, 5.46, 12.84], [1.93, 9.56, 12.84], [1.93, 8.2, 14.78], [0.0, 6.83, 14.78], [0.0, 5.46, 16.71], [1.93, 9.56, 16.71], [1.93, 8.2, 18.64], [0.0, 6.83, 18.64], [7.72, 5.46, 20.59], [1.92, 9.53, 20.6], [1.89, 8.14, 22.55], [7.68, 6.81, 22.55], [0.17, 5.31, 24.37], [1.78, 9.55, 24.43], [1.93, 13.25, 7.49], [7.72, 12.15, 6.88], [7.73, 10.93, 8.9], [1.93, 15.03, 9.0], [1.93, 13.64, 10.94], [0.0, 12.27, 10.9], [0.0, 10.93, 12.84], [1.93, 15.02, 12.84], [1.93, 13.66, 14.78], [0.0, 12.29, 14.78], [0.0, 10.93, 16.71], [1.93, 15.02, 16.71], [1.93, 13.66, 18.64], [0.0, 12.29, 18.64], [7.71, 10.92, 20.59], [1.94, 15.02, 20.55], [1.88, 13.7, 22.51], [7.67, 12.35, 22.5], [7.6, 10.95, 24.38], [1.88, 14.84, 24.54], [5.79, 2.33, 7.49], [3.86, 1.22, 6.88], [3.86, 0.0, 8.9], [5.79, 4.1, 9.0], [5.8, 2.72, 10.94], [3.86, 1.34, 10.9], [3.86, 0.0, 12.84], [5.8, 4.1, 12.84], [5.8, 2.73, 14.78], [3.86, 1.37, 14.78], [3.86, 0.0, 16.71], [5.8, 4.1, 16.71], [5.8, 2.73, 18.64], [3.86, 1.37, 18.64], [3.87, 16.38, 20.57], [5.79, 4.09, 20.58], [5.83, 2.71, 22.51], [3.91, 1.31, 22.53], [3.68, 16.35, 24.47], [5.96, 3.88, 24.53], [5.79, 7.79, 7.49], [3.86, 6.69, 6.88], [3.86, 5.47, 8.9], [5.79, 9.56, 9.0], [5.8, 8.18, 10.94], [3.86, 6.81, 10.9], [3.86, 5.46, 12.84], [5.8, 9.56, 12.84], [5.8, 8.2, 14.78], [3.86, 6.83, 14.78], [3.86, 5.46, 16.71], [5.8, 9.56, 16.71], [5.8, 8.2, 18.64], [3.86, 6.83, 18.64], [3.87, 5.49, 20.63], [5.79, 9.53, 20.61], [5.77, 8.24, 22.62], [3.88, 6.8, 22.66], [4.02, 5.2, 24.47], [5.71, 9.55, 24.6], [5.79, 13.25, 7.49], [3.86, 12.15, 6.88], [3.86, 10.93, 8.9], [5.79, 15.03, 9.0], [5.8, 13.64, 10.94], [3.86, 12.27, 10.9], [3.86, 10.93, 12.84], [5.8, 15.02, 12.84], [5.8, 13.66, 14.78], [3.86, 12.29, 14.78], [3.86, 10.93, 16.71], [5.8, 15.02, 16.71], [5.8, 13.66, 18.64], [3.86, 12.29, 18.64], [3.86, 10.91, 20.55], [5.79, 15.01, 20.57], [5.74, 13.7, 22.56], [3.81, 12.33, 22.47], [3.78, 10.63, 24.04], [5.74, 15.02, 24.54], [0.69, 9.15, 43.24], [3.01, 9.97, 43.44], [3.78, 7.51, 43.24], [7.64, 11.61, 43.44], [3.01, 9.97, 40.79], [3.78, 7.51, 40.7], [7.64, 11.61, 40.79], [0.69, 9.15, 40.7], [3.78, 7.51, 38.09], [7.64, 11.61, 38.09], [0.69, 9.15, 38.09], [3.01, 9.97, 38.09], [7.66, 11.6, 35.48], [0.7, 9.14, 35.48], [3.02, 9.96, 35.48], [3.79, 7.5, 35.48], [0.71, 9.14, 32.87], [3.03, 9.95, 32.87], [3.81, 7.5, 32.87], [7.67, 11.59, 32.87], [3.05, 9.95, 30.21], [3.82, 7.42, 30.18], [7.69, 11.57, 30.44], [0.77, 9.11, 30.38], [5.49, 10.79, 27.52], [7.71, 11.79, 26.59], [0.88, 8.94, 26.69], [2.94, 9.9, 27.68], [2.23, 12.43, 43.24], [4.55, 13.24, 43.44], [5.32, 10.79, 43.24], [1.46, 14.88, 43.44], [4.55, 13.25, 40.79], [5.33, 10.79, 40.7], [1.46, 14.89, 40.79], [2.24, 12.43, 40.7], [5.32, 10.79, 38.09], [1.46, 14.89, 38.09], [2.23, 12.43, 38.09], [4.55, 13.25, 38.09], [1.47, 14.88, 35.48], [2.25, 12.42, 35.48], [4.56, 13.24, 35.48], [5.34, 10.78, 35.48], [2.26, 12.41, 32.87], [4.58, 13.23, 32.87], [5.35, 10.77, 32.87], [1.49, 14.87, 32.87], [4.6, 13.25, 30.06], [5.4, 10.81, 30.18], [1.45, 14.85, 30.24], [2.24, 12.37, 30.21], [6.84, 14.2, 26.71], [1.43, 14.81, 27.78], [2.2, 12.43, 27.65], [4.57, 13.15, 27.52], [3.78, 15.71, 43.24], [6.1, 0.13, 43.44], [6.87, 14.07, 43.24], [3.0, 1.77, 43.44], [6.1, 0.13, 40.79], [6.87, 14.06, 40.7], [3.01, 1.77, 40.79], [3.78, 15.7, 40.7], [6.87, 14.07, 38.09], [3.01, 1.77, 38.09], [3.78, 15.71, 38.09], [6.1, 0.13, 38.09], [3.02, 1.77, 35.48], [3.79, 15.7, 35.48], [6.11, 0.13, 35.48], [6.88, 14.06, 35.48], [3.81, 15.69, 32.87], [6.12, 0.12, 32.87], [6.9, 14.05, 32.87], [3.03, 1.76, 32.87], [6.18, 0.08, 30.13], [6.88, 14.02, 30.34], [3.1, 1.82, 30.42], [3.82, 15.72, 30.21], [0.94, 0.83, 27.73], [3.3, 1.22, 26.45], [3.89, 15.55, 27.71], [6.28, 0.13, 27.59], [5.32, 2.59, 43.24], [7.64, 3.41, 43.44], [0.69, 0.96, 43.24], [4.55, 5.05, 43.44], [7.64, 3.41, 40.79], [0.69, 0.95, 40.7], [4.55, 5.05, 40.79], [5.33, 2.59, 40.7], [0.69, 0.95, 38.09], [4.55, 5.05, 38.09], [5.32, 2.59, 38.09], [7.64, 3.41, 38.09], [4.56, 5.04, 35.48], [5.34, 2.59, 35.48], [7.66, 3.41, 35.48], [0.7, 0.95, 35.48], [5.35, 2.58, 32.87], [7.67, 3.4, 32.87], [0.71, 0.94, 32.87], [4.58, 5.04, 32.87], [7.7, 3.38, 30.13], [0.82, 0.98, 30.24], [4.6, 4.96, 30.41], [5.35, 2.58, 30.26], [1.97, 4.37, 26.89], [4.21, 5.6, 26.85], [5.66, 2.29, 26.52], [7.68, 3.25, 27.65], [6.87, 5.87, 43.24], [1.46, 6.69, 43.44], [2.23, 4.23, 43.24], [6.09, 8.33, 43.44], [1.46, 6.69, 40.79], [2.24, 4.23, 40.7], [6.1, 8.33, 40.79], [6.87, 5.87, 40.7], [2.23, 4.23, 38.09], [6.1, 8.33, 38.09], [6.87, 5.87, 38.09], [1.46, 6.69, 38.09], [6.11, 8.32, 35.48], [6.88, 5.86, 35.48], [1.47, 6.68, 35.48], [2.25, 4.23, 35.48], [6.9, 5.86, 32.87], [1.49, 6.68, 32.87], [2.26, 4.22, 32.87], [6.12, 8.32, 32.87], [1.49, 6.67, 30.41], [2.3, 4.27, 30.09], [6.19, 8.36, 30.23], [6.91, 5.84, 30.1], [4.09, 7.82, 27.72], [6.38, 8.49, 27.8], [6.59, 5.78, 27.62], [0.75, 6.45, 26.32]], "largest_force_eV_per_A": 0.074}, "notes_on_the_results": {"warnings": ["The joined cell has rearranged, moving an atom of S in MnS by 1.5 Å, and another search could end elsewhere."]}, "run_times": ["structure search with the learned potential PET-MAD and D3 (260 atoms): 681 s on 16 vCPUs (AMD EPYC).", "r²SCAN+rVV10 potentials and edges of a bulk crystal in our DFT code, 2 runs (2 to 4 atoms): 8 to 12 s each on 16 vCPUs (AMD EPYC).", "HSE06 band edges of a bulk crystal in our DFT code, 2 runs (2 to 4 atoms): 4 to 10 s each on 16 vCPUs (AMD EPYC, Intel Xeon).", "r²SCAN+rVV10 relaxation of a slab in our DFT code (260 atoms): 743 s on 60 vCPUs (Intel Xeon).", "r²SCAN+rVV10 single point of a slab in our DFT code, 2 runs (140 to 260 atoms): 370 to 561 s each on 60 vCPUs (Intel Xeon).", "r²SCAN+rVV10 relaxation of a slab in our DFT code, 2 runs (120 to 140 atoms): 75 to 575 s each on 16 vCPUs (AMD EPYC, Intel Xeon).", "r²SCAN+rVV10 single point of a slab in our DFT code (120 atoms): 95 s on 16 vCPUs (AMD EPYC)."]}